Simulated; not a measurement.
{"formula": "V3Al2C", "space_group": "P4_132", "property": "orbital make-up of the electronic states", "method": {"name": "r²SCAN, with Löwdin's projections of the states", "program": "our DFT code", "known_error": "In our tests on 61 crystals, our DFT code and VASP agreed within 0.05 eV on a centre and 1 point on a share nine times in ten, but another choice of orbitals often changes a share by 10 to 60% of itself, and typically moves a centre by 0.1 eV, or by 0.3 for an early metal's d and 0.7 for a metal's p."}, "notes": ["Our DFT code projects the states on free atoms' orbitals, made orthogonal by Löwdin's method, and our own script averages over energy, so counts and shares are approximate.", "A shell's centre is the mean energy of the middle 80% of its filled states, over all its element's atoms, and its marks are the means around their 10% and 90% points. Its count includes its share of the bonds, so a formally empty shell has one too.", "Energies are from the Fermi level, and states are counted down to −17 eV. A shell may have gaps between its marks, so its centre is a mean and needn't be a level. Weight in a distant band can pull a mark far out, and the centre too.", "Densities of states are of both spins, and are converged to about 5%, except beside narrow peaks and in dips. Those at the Fermi level are averaged over about 0.1 eV, so beside a steep edge they take in its tail.", "The rest of the states lies in shells that aren't named, such as most elements' outer s, or in no orbital, as between the atoms. Most metals' empty p shells aren't projected on, so their neighbours' counts and shares take in part of that weight."], "structure": {"cell": {"a": 6.639}, "sites": [["V", "12d", 0.125, 0.207, 0.457], ["Al", "8c", 0.0683, 0.0683, 0.0683], ["C", "4a", 0.375, 0.375, 0.375]], "relaxed_in": "r²SCAN", "starting_structure": "a guess, made by putting other elements into another crystal's structure, and relaxing or resizing it with learned potentials"}, "values": {"filled_shells": {"V 3d": {"electrons_per_atom": 3.9, "centre_eV": -2.14, "lower_mark_eV": -5.3, "upper_mark_eV": -0.6}, "Al 3p": {"electrons_per_atom": 2.5, "centre_eV": -3.68, "lower_mark_eV": -7.4, "upper_mark_eV": -1.4}, "C 2p": {"electrons_per_atom": 3.3, "centre_eV": -4.11, "lower_mark_eV": -5.9, "upper_mark_eV": -2.2}}, "states_at_the_fermi_level_per_eV_per_atom": 0.52, "mean_states_per_eV_per_atom_in_ranges_from_the_fermi_level": {"−1.5 to 0 eV": 0.64, "−0.3 to 0 eV": 0.49, "0 to 0.3 eV": 0.56, "0 to 1.5 eV": 0.96}, "shares_at_the_fermi_level_percent": {"V 3d": 88, "Al 3p": 6, "C 2p": 2, "the rest": 5}, "states_at_the_fermi_level_per_eV_per_atom_of_its_element": {"V 3d": 0.9, "Al 3p": 0.089, "C 2p": 0.059}}, "ground_state": {"method": "r²SCAN", "program": "our DFT code", "energy_above_hull_meV_per_atom": 39, "magnetic_order": "none"}, "notes_on_the_results": {"notes": ["Within 1.5 eV of the Fermi level the density of states, per eV and atom and averaged over about 0.1 eV, is highest (1.66) at +1.35 eV. Within 1.5 eV of the Fermi level it is lowest (0.25) at −0.45 eV."]}, "run_times": {"this_property": ["Our DFT code, r²SCAN single point with density of states (24 atoms, 6×6×6 k-mesh, 10×10×10 k-mesh for the density of states): 38 s on 16 vCPUs (AMD EPYC)."]}}